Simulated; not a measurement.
{"formula": "Ba3Sb2", "space_group": "I-42d", "property": "Bader charges", "method": {"name": "r²SCAN+rVV10, with Bader's analysis of the density", "program": "our DFT code", "known_error": "In our tests on over 100 crystals, our DFT code's and VASP's mean charges of an element differed by 0.01 e in the median, and by about 0.3 e at most, in perchlorates, where our DFT code's match a calculation with all the electrons."}, "notes": ["Sites are numbered by element in the order of the structure's list, and are given only where an element's atoms differ by 0.05 e or more.", "A Bader charge is not an oxidation state: in a salt it's usually smaller, and in an alloy it also counts how the atoms share the space.", "Our own script averages the atoms' charges, and gives any maximum of the density on a bond between two like atoms of a non-metal or metalloid to those atoms.", "The values leave out spin–orbit coupling.", "The remaining notes are on the crystal's structure and ground state.", "The ground state's band edges weren't searched for again with spin–orbit coupling, so its gap with that may be too wide. The ground state's two gaps alone don't show whether spin–orbit coupling has inverted the bands.", "With spin–orbit coupling a gap in r²SCAN+rVV10 is usually too narrow, unless the bands are inverted, so it needn't be nearer the real one than the gap without."], "caution": "The crystal's structure or ground state is in some doubt; see the notes after the results.", "values": {"mean_charges_e": {"Ba": 1.25, "Sb": -1.87}, "charges_of_unlike_sites_e": {"Sb1": -1.85, "Sb2": -1.91, "Sb3": -1.86}, "mean_basin_volumes_Å3": {"Ba": 32.8, "Sb": 58.2}}, "structure": {"cell": {"a": 10.502, "c": 31.499}, "sites": [["Ba", "16e", 0.0685, 0.1814, 0.0663], ["Ba", "16e", 0.0729, 0.1866, 0.3921], ["Ba", "16e", 0.0841, 0.1584, 0.7326], ["Sb", "8c", 0, 0, 0.1654], ["Sb", "8d", 0.3794, 0.25, 0.125], ["Sb", "16e", 0.1403, 0.2425, 0.2885]], "relaxed_in": "r²SCAN+rVV10", "starting_structure": "a guess, made by putting other elements into another crystal's structure, and relaxing or resizing it with learned potentials"}, "ground_state": {"method": "r²SCAN+rVV10", "program": "our DFT code", "energy_above_hull_meV_per_atom": 0, "magnetic_order": "none"}, "notes_on_the_results": {"notes": ["The remaining notes are on the crystal's structure and ground state.", "In r²SCAN+rVV10, a gap as narrow as this crystal's is often half the real one, or less."]}, "run_times": {"this_property": ["Our DFT code, r²SCAN+rVV10 single point with Bader charges (40 atoms, 32 k-points): 2.5 min on 16 vCPUs (Intel Xeon)."]}}